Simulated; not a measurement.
{"formula": "Gd2CI2", "space_group": "P-3m1", "property": "band gap", "method": {"name": "HSE06, without phonons or spin–orbit coupling, but for the values that name the coupling", "program": "dft", "known_error": "In our tests on 150 semiconductors to which it gave 1 to 4 eV, HSE06 missed the measured gap by 0.3 eV on average, and was up to about 1 eV too narrow in ionic ones."}, "notes": ["Whether the gap is direct is judged in the zone of the magnetic cell, which is twice as large as the crystal's primitive cell and folds its bands.", "That is with the moments along c, and is only an estimate, since a magnet's band edges may be other states in the two methods.", "The remaining notes are on the crystal's structure and ground state.", "r²SCAN+rVV10 can choose the wrong magnetic order, or give one to a crystal that really has none."], "caution": "The crystal's structure or ground state is in some doubt; see the notes after the results.", "values": {"band_gap_eV": 1.08, "gap_type": "indirect", "least_direct_gap_eV": 1.15, "band_gap_with_spin_orbit_eV": 0.87}, "structure": {"cell": {"a": 3.896, "c": 10.536}, "sites": [["Gd", "2d", "1/3", "2/3", 0.1266], ["C", "1a", 0, 0, 0], ["I", "2d", "1/3", "2/3", 0.6672]], "relaxed_in": "r²SCAN+rVV10", "starting_structure": "a guess, made by putting other elements into a known structure and scaling its cell"}, "ground_state": {"method": "r²SCAN+rVV10", "program": "dft", "energy_above_hull_meV_per_atom": 52, "band_gap_eV": 0.74, "band_gap_with_spin_orbit_eV": 0.53, "magnetic_order": "antiferromagnetic", "kind_of_order_is_decided_in_this_method": false}, "notes_on_the_results": {"notes": ["The gap with spin–orbit coupling is HSE06's, less the 0.21 eV that the coupling takes from the gap in r²SCAN+rVV10 on this structure.", "The remaining notes are on the crystal's structure and ground state.", "The magnetic order is undecided, since the lowest states are too close to rank with confidence.", "The gap depends on the order: in r²SCAN+rVV10 and on the same k-points, another state, with a net moment of 14.0 μB per formula unit, has a gap that is 0.53 eV narrower."]}, "run_times": {"this_property": ["HSE06 single point with band energies, 2 runs (10 atoms, 36 k-points, bands at 7 k-points, spin-polarised): 70 to 79 s each on 16 vCPUs (Intel Xeon).", "PBEsol+U single point, 2 runs (10 atoms, 15 k-points, spin-polarised): 5 to 10 s each on 4 vCPUs.", "PBEsol+U search for the lowest filling of the orbitals (10 atoms, 15 k-points, spin-polarised, light settings): 21 s on 4 vCPUs (AMD EPYC).", "Together these used 42 vCPU-minutes."]}}